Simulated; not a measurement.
{"formula": "Sr5Pd6P6", "space_group": "Pmma", "property": "Bader charges", "method": {"name": "r²SCAN, with Bader's analysis of the density", "program": "our DFT code", "known_error": "In our tests on over 100 crystals, our DFT code's and VASP's mean charges of an element differed by 0.01 e in the median, and by about 0.3 e at most, in perchlorates, where our DFT code's match a calculation with all the electrons."}, "notes": ["Sites are numbered by element in the order of the structure's list, and are given only where an element's atoms differ by 0.05 e or more.", "A Bader charge is not an oxidation state: in a salt it's usually smaller, and in an alloy it also counts how the atoms share the space.", "Our own script averages the atoms' charges, and gives any maximum of the density on a bond between two like atoms of a non-metal or metalloid to those atoms.", "Electrons between the atoms, as in an electride, count as an atom's unless the density has a maximum there."], "structure": {"cell": {"a": 8.679, "b": 4.165, "c": 19.358}, "sites": [["Sr", "2a", 0, 0, 0], ["Sr", "4i", 0.0004, 0, 0.3712], ["Sr", "4j", 0.0071, 0.5, 0.1836], ["Pd", "2d", 0, 0.5, 0.5], ["Pd", "2e", 0.25, 0, 0.1221], ["Pd", "2e", 0.25, 0, 0.5009], ["Pd", "2f", 0.25, 0.5, 0.3087], ["Pd", "2f", 0.25, 0.5, 0.6965], ["Pd", "2f", 0.25, 0.5, 0.9325], ["P", "2e", 0.25, 0, 0.2475], ["P", "2e", 0.25, 0, 0.756], ["P", "2e", 0.25, 0, 0.8723], ["P", "2f", 0.25, 0.5, 0.0587], ["P", "2f", 0.25, 0.5, 0.4315], ["P", "2f", 0.25, 0.5, 0.5716]], "relaxed_in": "r²SCAN", "starting_structure": "a guess, made by putting other elements into another crystal's structure, and relaxing or resizing it with learned potentials"}, "values": {"mean_charges_e": {"Sr": 1.43, "Pd": -0.44, "P": -0.75}, "charges_of_unlike_sites_e": {"Pd1": -0.21, "Pd2": -0.56, "Pd3": -0.21, "Pd4": -0.57, "Pd5": -0.56, "Pd6": -0.54, "P1": -0.94, "P2": -0.71, "P3": -0.73, "P4": -0.99, "P5": -0.52, "P6": -0.59}, "mean_basin_volumes_Å3": {"Sr": 17.9, "Pd": 21.5, "P": 21.9}}, "ground_state": {"method": "r²SCAN", "program": "our DFT code", "energy_above_hull_meV_per_atom": 0, "magnetic_order": "none"}, "run_times": {"this_property": ["Our DFT code, r²SCAN single point with Bader charges (34 atoms, 140 k-points): 97 s on 16 vCPUs (Intel Xeon)."]}}